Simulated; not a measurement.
{"formula": "Mn4AlGe", "space_group": "Pmc2_1", "property": "Bader charges", "method": {"name": "r²SCAN, with Bader's analysis of the density", "program": "our DFT code", "known_error": "In our tests on over 100 crystals, our DFT code's and VASP's mean charges of an element differed by 0.01 e in the median, and by about 0.3 e at most, in perchlorates, where our DFT code's match a calculation with all the electrons."}, "notes": ["Sites are numbered by element in the order of the structure's list, and are given only where an element's atoms differ by 0.05 e or more.", "A Bader charge is not an oxidation state: in a salt it's usually smaller, and in an alloy it also counts how the atoms share the space.", "Our own script averages the atoms' charges, and gives any maximum of the density on a bond between two like atoms of a non-metal or metalloid to those atoms.", "Electrons between the atoms, as in an electride, count as an atom's unless the density has a maximum there.", "The remaining notes are on the crystal's structure and ground state.", "r²SCAN can give a metal moments that are too large, or that the real one lacks, and can choose the wrong order.", "r²SCAN's large moments on Mn made several metals' volumes over 5% too large in our tests."], "values": {"mean_charges_e": {"Mn": 0.08, "Al": 0.62, "Ge": -0.95}, "charges_of_unlike_sites_e": {"Mn1": 0.29, "Mn2": 0.04, "Mn3": 0.07, "Mn4": -0.08}, "mean_basin_volumes_Å3": {"Mn": 13.6, "Al": 11.6, "Ge": 18.9}}, "structure": {"cell": {"a": 3.874, "b": 8.13, "c": 5.394}, "sites": [["Mn", "2a", 0, -0.0006, 0], ["Mn", "2a", 0, 0.3325, 0.4631], ["Mn", "2b", 0.5, 0.1778, 0.7403], ["Mn", "2b", 0.5, 0.4849, 0.2096], ["Al", "2a", 0, 0.342, 0.9415], ["Ge", "2b", 0.5, 0.159, 0.2376]], "relaxed_in": "r²SCAN", "starting_structure": "a guess, made by putting other elements into another crystal's structure, and relaxing or resizing it with learned potentials"}, "ground_state": {"method": "r²SCAN", "program": "our DFT code", "energy_above_hull_meV_per_atom": 39, "magnetic_order": "antiferromagnetic"}, "run_times": {"this_property": ["Our DFT code, r²SCAN single point with Bader charges (12 atoms, 528 k-points, spin-polarised): 95 s on 16 vCPUs (AMD EPYC)."]}}